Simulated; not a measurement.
{"formula": "Sc4RuPt3", "space_group": "I4/mmm", "property": "Bader charges", "method": {"name": "r²SCAN, with Bader's analysis of the density", "program": "our DFT code", "known_error": "In our tests on over 100 crystals, our DFT code's and VASP's mean charges of an element differed by 0.01 e in the median, and by about 0.3 e at most, in perchlorates, where our DFT code's match a calculation with all the electrons."}, "notes": ["Sites are numbered by element in the order of the structure's list, and are given only where an element's atoms differ by 0.05 e or more.", "A Bader charge is not an oxidation state: in a salt it's usually smaller, and in an alloy it also counts how the atoms share the space.", "Our own script averages the atoms' charges, and gives any maximum of the density on a bond between two like atoms of a non-metal or metalloid to those atoms.", "Electrons between the atoms, as in an electride, count as an atom's unless the density has a maximum there.", "The values leave out spin–orbit coupling."], "structure": {"cell": {"a": 4.536, "c": 13.444}, "sites": [["Sc", "8g", 0, 0.5, 0.1234], ["Ru", "2a", 0, 0, 0], ["Pt", "2b", 0, 0, 0.5], ["Pt", "4e", 0, 0, 0.2421]], "relaxed_in": "r²SCAN", "starting_structure": "a guess, made by putting other elements into another crystal's structure, and relaxing or resizing it with learned potentials"}, "values": {"mean_charges_e": {"Sc": 1.64, "Ru": -1.28, "Pt": -1.76}, "charges_of_unlike_sites_e": {"Pt1": -1.93, "Pt2": -1.67}, "mean_basin_volumes_Å3": {"Sc": 10.0, "Ru": 22.4, "Pt": 25.3}}, "ground_state": {"method": "r²SCAN", "program": "our DFT code", "energy_above_hull_meV_per_atom": 15, "magnetic_order": "none"}, "run_times": {"this_property": ["Our DFT code, r²SCAN single point with Bader charges (8 atoms, 800 k-points): 34 s on 4 vCPUs (Intel Xeon)."]}}